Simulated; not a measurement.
{"material": "amorphous Si₆₆Al₁₉Ti₉Mg₆ oxide", "family": "silicate, aluminate and oxynitride glasses", "design": {"Al": 19, "Mg": 6, "Sr": 0, "La": 0, "Y": 0, "Sc": 0, "Ta": 0, "Ti": 9, "nitrogen": 0}, "nominal_atomic_percent": {"Si": 23.2, "Al": 6.68, "Ti": 3.16, "Mg": 2.11, "O": 64.85}, "method": "One small cell of this glass, which a learned potential quenched from the melt. r²SCAN in the DFT code relaxed the atoms without spin, in a cell whose volume the potential had set, and HSE06 was run on the result. A gap lies between a cell's highest filled and lowest empty levels at Γ, so tail and defect states count. The formation energy is from the elements' crystals and O₂ and N₂ molecules, with no correction. The quench is many orders of magnitude faster than any real melt's, and the glass has no hydrogen or pores, so a deposited film may be denser or lighter. This composition may crystallise or unmix when it is really melted.", "check_against_measurements": "None of these values has been checked against measurements.", "atoms_in_the_cell": {"Al": 4, "Mg": 2, "O": 52, "Si": 19, "Ti": 3}, "shows_crystalline_order": false, "formation_energy_ev_per_atom": -2.957, "r2scan_gap_ev": 2.939, "hse06_gap_ev": 4.224, "relaxation": {"converged": true, "steps": 8, "energy_change_ev": -0.155, "largest_force_left_ev_per_angstrom": 0.054}, "structure_from_the_learned_potential": {"cubic_cell_side_angstrom": 10.535, "positions_angstrom": {"Al": [[6.115, 10.248, 5.582], [4.882, 9.21, 3.373], [0.329, 0.754, 10.35], [1.597, 1.252, 2.612]], "Mg": [[6.35, 10.118, 8.908], [10.052, 6.821, 3.602]], "O": [[1.248, 10.1, 2.723], [7.093, 3.115, 10.402], [5.735, 0.833, 10.143], [5.665, 2.569, 8.2], [10.204, 4.957, 3.858], [6.896, 4.769, 2.593], [4.476, 2.146, 5.756], [0.386, 5.682, 7.963], [4.257, 6.589, 5.795], [2.76, 4.84, 7.068], [10.197, 10.199, 6.377], [5.189, 0.298, 4.153], [9.288, 3.919, 1.212], [6.921, 6.554, 5.94], [7.762, 10.471, 5.761], [3.736, 6.889, 8.407], [0.783, 8.114, 7.511], [1.81, 3.715, 9.19], [0.293, 3.446, 6.987], [4.371, 3.127, 10.481], [3.036, 1.687, 3.451], [1.155, 7.416, 2.523], [3.356, 1.38, 8.037], [2.242, 10.015, 6.629], [3.094, 9.42, 9.047], [6.33, 4.179, 5.173], [3.292, 8.631, 3.535], [5.656, 8.682, 4.993], [6.547, 6.855, 1.026], [10.234, 9.641, 10.422], [1.062, 0.629, 8.789], [5.466, 0.138, 7.149], [2.29, 4.803, 1.138], [8.193, 4.43, 6.978], [9.367, 1.585, 0.056], [5.418, 8.478, 9.739], [9.292, 3.691, 9.117], [5.496, 5.09, 7.504], [5.635, 6.755, 3.5], [7.633, 9.102, 0.012], [8.811, 1.838, 7.208], [5.404, 2.749, 3.321], [9.24, 7.634, 8.988], [8.36, 10.032, 8.333], [0.912, 8.443, 4.834], [1.653, 1.64, 0.812], [0.971, 6.968, 10.072], [3.386, 7.527, 0.434], [0.305, 2.232, 3.168], [8.083, 2.791, 3.751], [8.273, 7.098, 3.043], [5.674, 9.189, 1.863]], "Si": [[5.733, 2.39, 9.872], [1.718, 8.74, 3.387], [2.409, 0.078, 8.159], [4.053, 5.815, 7.223], [0.886, 9.174, 6.316], [8.967, 9.113, 9.629], [4.739, 1.627, 7.277], [4.441, 1.779, 4.153], [6.712, 3.611, 3.703], [6.299, 8.401, 0.632], [6.951, 6.382, 2.543], [3.834, 8.07, 9.505], [5.633, 7.065, 5.09], [1.354, 4.4, 7.78], [8.817, 0.269, 6.899], [0.207, 7.109, 8.642], [6.786, 4.996, 6.48], [8.727, 3.046, 10.497], [9.283, 3.35, 7.544]], "Ti": [[1.939, 6.592, 0.992], [9.648, 3.529, 3.01], [2.583, 3.256, 0.193]]}}, "structure_relaxed_by_dft": {"cubic_cell_side_angstrom": 10.535, "positions_angstrom": {"Al": [[6.164, 10.231, 5.573], [4.909, 9.233, 3.351], [0.311, 0.765, 10.366], [1.563, 1.285, 2.641]], "Mg": [[6.39, 10.128, 8.948], [9.988, 6.813, 3.503]], "O": [[1.182, 10.125, 2.704], [7.07, 3.101, 10.42], [5.696, 0.834, 10.136], [5.684, 2.572, 8.194], [10.144, 4.982, 3.81], [6.967, 4.769, 2.618], [4.488, 2.121, 5.753], [0.378, 5.683, 7.999], [4.245, 6.62, 5.814], [2.743, 4.839, 7.077], [10.25, 10.203, 6.414], [5.257, 0.311, 4.146], [9.282, 3.883, 1.22], [6.901, 6.546, 5.941], [7.821, 10.409, 5.756], [3.721, 6.886, 8.414], [0.838, 8.106, 7.52], [1.776, 3.685, 9.171], [0.267, 3.458, 6.981], [4.334, 3.103, 10.459], [3.066, 1.603, 3.438], [1.15, 7.449, 2.519], [3.405, 1.363, 8.068], [2.283, 10.026, 6.656], [3.098, 9.408, 9.075], [6.26, 4.214, 5.16], [3.292, 8.728, 3.482], [5.678, 8.668, 4.959], [6.532, 6.819, 1.015], [10.251, 9.633, 10.429], [1.091, 0.633, 8.819], [5.525, 0.139, 7.147], [2.262, 4.826, 1.11], [8.164, 4.397, 6.944], [9.326, 1.559, 0.005], [5.427, 8.458, 9.734], [9.264, 3.691, 9.112], [5.471, 5.095, 7.501], [5.599, 6.718, 3.495], [7.632, 9.083, 10.525], [8.804, 1.824, 7.225], [5.388, 2.771, 3.295], [9.264, 7.637, 8.991], [8.383, 10.028, 8.343], [0.966, 8.483, 4.838], [1.622, 1.683, 0.831], [0.994, 7.007, 10.08], [3.41, 7.498, 0.45], [0.318, 2.279, 3.227], [8.059, 2.775, 3.824], [8.207, 7.17, 3.031], [5.695, 9.172, 1.841]], "Si": [[5.721, 2.385, 9.871], [1.709, 8.783, 3.364], [2.43, 0.083, 8.188], [4.034, 5.821, 7.222], [0.942, 9.184, 6.322], [8.991, 9.113, 9.638], [4.772, 1.616, 7.271], [4.46, 1.772, 4.143], [6.707, 3.612, 3.715], [6.315, 8.363, 0.626], [6.933, 6.377, 2.543], [3.844, 8.06, 9.518], [5.623, 7.049, 5.074], [1.328, 4.398, 7.776], [8.849, 0.251, 6.907], [0.228, 7.124, 8.649], [6.756, 4.989, 6.474], [8.71, 3.043, 10.507], [9.257, 3.342, 7.546]], "Ti": [[1.938, 6.604, 0.994], [9.61, 3.518, 3.031], [2.563, 3.261, 0.175]]}}, "run_times": ["a learned potential's quench at 7 K/ps in LAMMPS, 4 melts to a run, 4 runs (398 to 401 atoms): 3,956 to 4,018 s each on 4 vCPUs (AMD EPYC).", "a learned potential's quench of 6 small cells in LAMMPS (82 atoms): 204 s on 4 vCPUs (AMD EPYC).", "r²SCAN relaxation, 6 runs (80 to 83 atoms): 20 to 87 s each on 16 vCPUs (AMD EPYC).", "r²SCAN single point, 6 runs (80 to 83 atoms): 7 to 14 s each on 16 vCPUs (AMD EPYC, Intel Xeon).", "HSE06 single point, 6 runs (80 to 83 atoms): 19 to 29 s each on 16 vCPUs (AMD EPYC, Intel Xeon)."]}